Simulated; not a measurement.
{"material": "P6₃/mmc AgCoO₂(0001) on C2/c Nb₂O₅(100)", "family": "junctions of semiconductors and insulators", "design": {"substrate": "Nb2O5", "film": "AgCoO2", "fit": 1}, "method": "One abrupt interface between two stoichiometric slabs in vacuum, at 0 K, with the film strained to the substrate. Indices are on the axes of each space group's standard setting. Each crystal was relaxed beforehand in r²SCAN+rVV10 in VASP. The learned potential PET-MAD ranked its faces and endings, and with D3 chose the arrangement, and but for magnetic metals and some other magnets set the film's thinning and inner displacements and each slab's far face, which DFT holds as they are. r²SCAN+rVV10 in our DFT code (PAW, 480 eV, dipole correction) relaxed up to 6 Å on each side of the interface, and the same atoms of each slab alone, for up to three pairs of endings. The values are those of the pair with the highest work of separation less the cost of its two cuts, which is the potential's less what the bare slabs gain in DFT. Band edges are those of the unstrained bulk crystals in HSE06, plus any spin–orbit shift from r²SCAN in VASP, lined up by the atoms' potentials in each slab's middle, and followed to the interface along any field there.", "check_against_measurements": {"summary": "The valence offsets were compared with published measurements on 103 pairs, whatever face was measured, and the conduction offsets on 40, many of them derived from measured gaps. They were 0.91 and 0.93 eV off (root mean square). Half of the valence offsets were within 0.38 eV, but 19 missed by over 1 eV, and the worst by 3.9 eV. Sorted afterwards, those with a face that is said to be made neutral by a partly filled plane, or with a warning of a field, did no better than predicting no change, and those with a gap of over 6 eV were about 1.2 eV off. The work and the dipole are unchecked. About a fifth of the library was added after this comparison: most of its magnets, ordered alloys and semimetals, every crystal of over 24 atoms, and those with Pr, Nd or a noble gas.", "properties": {"valence offset": {"bar": "missed, with a mean error in a change of 0.92 eV, against a bar of 0.35 and 1.76 for predicting no change", "least_change_taken_as_resolved": "0.95 eV"}, "conduction offset": {"bar": "missed, with a mean error in a change of 0.70 eV, against a bar of 0.35 and 1.42 for predicting no change", "least_change_taken_as_resolved": "0.95 eV"}}}, "known_limit": "Our DFT code often warns that a k-mesh, which is shifted off Γ, lacks the crystal's symmetry. For 107 bulk crystals with that warning, the HSE06 gaps were within 0.1 eV of VASP's. Its effect on the slabs is untested.", "warnings": ["Nothing tests how far the two crystals would react in time, or whether this interface could be grown. Other faces, endings or oxygen contents can give very different values."], "caution": "Some of these results are doubtful; see the notes after them.", "substrate": {"formula": "Nb2O5", "space_group": "C2/c", "lattice_lengths_A": [12.77, 4.868, 5.545], "face": "(100)", "cells_in_the_ending": 1, "outer_planes_before_relaxing": "O₂, Nb₂ at 0.8 Å, O₂ at 1.2 Å, O₂ at 2.5 Å", "on_the_relaxed_bare_face": "each element's outermost atom lies at a depth of 0.0 Å for O and 0.8 Å for Nb", "hse06_gap_eV": 4.11, "r2scan_rvv10_gap_without_spin_orbit_coupling_eV": 3.09, "spin_orbit_coupling_included": true, "bare_ionisation_energy_eV": 8.83, "bare_electron_affinity_eV": 4.72}, "film": {"formula": "AgCoO2", "space_group": "P6_3/mmc", "lattice_lengths_A": [2.853, 2.853, 12.242], "face": "(0001)", "cells_in_the_ending": 2, "outer_planes_before_relaxing": "Ag, O₂ at 2.1 Å", "on_the_relaxed_bare_face": "each element's outermost atom lies at a depth of 0.0 Å for Ag, 1.8 Å for O and 2.7 Å for Co", "note": "The lattice lengths are the unstrained crystal's, and the bare levels the strained film's.", "hse06_gap_eV": 2.8, "r2scan_rvv10_gap_without_spin_orbit_coupling_eV": 1.12, "spin_orbit_coupling_included": true, "bare_ionisation_energy_eV": 5.38, "bare_electron_affinity_eV": 2.58}, "fit": "4 cells of AgCoO₂(0001) on 1 of Nb₂O₅(100), with [1-100] along [010], in 27.0 Å² and 106 atoms; the film is strained by −1.5% and −2.8% in the plane and +1.1% along its normal", "values": {"valence_offset_eV": 2.69, "conduction_offset_eV": 1.38, "work_of_separation_J_per_m2": 1.05, "shortest_distance_across_A": 2.11, "interface_dipole_eV": -0.76, "alignment": "staggered (type II), with the lower conduction edge in Nb₂O₅ and the higher valence edge in AgCoO₂"}, "standard_errors": {}, "definitions": {"valence_offset_eV": "The film's valence edge less the substrate's.", "conduction_offset_eV": "The film's conduction edge less the substrate's.", "work_of_separation_J_per_m2": "The energy to part the interface into two relaxed slabs, with the film still strained.", "shortest_distance_across_A": "The shortest distance between an atom of the substrate and one of the film.", "interface_dipole_eV": "How far joining raises the film's levels against the substrate's, from where a common vacuum level puts them."}, "search": ["the learned potential PET-MAD, with D3's dispersion, relaxed 32 placings, and has a work of separation of 1.42 J/m² for this one", "Nb₂O₅ ends, before relaxing and in one cell of its face, in O₂, Nb₂ at 0.8 Å, O₂ at 1.2 Å, O₂ at 2.5 Å", "AgCoO₂(0001) is made neutral by a partly filled outer plane, and ends, before relaxing and in 2 cells of its face, in Ag, O₂ at 2.1 Å"], "other_endings": [], "bonding": "shortest distance across 2.11 Å (Ag–O, the film's atom first); contacts within 1.17 times their covalent radii and 0.7 Å of both atoms' shortest: Ag–O 7.4 per nm² at 2.11–2.20 Å", "structure": {"cell_A": [[4.868, 0.0, 0.0], [0.0, 5.545, 0.0], [0.0, 0.0, 57.6]], "symbols": "O O Nb Nb O O O O O O Nb Nb O O O O Nb Nb O O O O O O Nb Nb O O O O Nb Nb O O O O O O Nb Nb O O Ag O O Co Co O O Ag Ag O O Co Co O O Ag Ag O O Co Co O O Ag Ag O O Co Co O O Ag Ag O O Co Co O O Ag Ag O O Co Co O O Ag Ag O O Co Co O O Ag Ag O O Co Co O O Ag", "substrate_atoms": 42, "positions_from_the_learned_potential_A": [[0.14, 5.12, 6.96], [4.73, 2.35, 6.96], [1.08, 3.54, 7.76], [3.78, 0.77, 7.76], [2.33, 2.12, 7.74], [2.54, 4.9, 7.74], [4.35, 0.87, 9.55], [0.51, 3.64, 9.55], [2.71, 2.78, 10.88], [2.15, 0.01, 10.88], [3.68, 1.32, 11.29], [1.18, 4.09, 11.29], [4.52, 4.97, 12.09], [0.35, 2.2, 12.09], [2.79, 1.14, 13.18], [2.08, 3.91, 13.18], [3.61, 4.81, 14.0], [1.26, 2.03, 14.0], [4.59, 3.34, 14.38], [0.28, 0.57, 14.38], [1.95, 2.5, 15.72], [2.92, 5.27, 15.72], [0.28, 4.43, 17.06], [4.59, 1.66, 17.06], [1.26, 2.97, 17.44], [3.61, 0.19, 17.44], [2.08, 1.09, 18.26], [2.79, 3.86, 18.26], [0.35, 2.8, 19.38], [4.52, 0.03, 19.38], [1.2, 0.9, 20.11], [3.66, 3.67, 20.11], [2.15, 4.99, 20.58], [2.72, 2.22, 20.58], [4.36, 4.14, 21.92], [0.51, 1.37, 21.91], [2.61, 0.28, 23.64], [2.25, 3.05, 23.65], [3.75, 4.27, 23.64], [1.12, 1.49, 23.63], [4.67, 2.68, 24.51], [0.19, 5.47, 24.5], [2.45, 3.93, 50.64], [1.02, 3.92, 48.88], [3.4, 2.53, 48.92], [1.81, 2.53, 47.91], [4.25, 3.92, 47.96], [2.64, 3.92, 46.96], [0.18, 2.53, 46.98], [2.63, 3.92, 44.86], [0.19, 2.53, 44.86], [2.63, 3.92, 42.75], [0.2, 2.53, 42.75], [1.82, 2.53, 41.77], [4.25, 3.92, 41.77], [1.0, 3.92, 40.79], [3.43, 2.53, 40.79], [1.0, 3.92, 38.68], [3.43, 2.54, 38.68], [1.0, 3.92, 36.56], [3.43, 2.53, 36.56], [1.81, 2.53, 35.59], [4.25, 3.92, 35.59], [2.63, 3.92, 34.61], [0.2, 2.53, 34.61], [2.63, 3.92, 32.49], [0.19, 2.53, 32.49], [2.62, 3.91, 30.39], [0.21, 2.53, 30.4], [1.8, 2.53, 29.4], [4.25, 3.92, 29.45], [0.97, 3.94, 28.45], [3.44, 2.53, 28.48], [4.03, 2.54, 26.5], [2.45, 1.16, 50.64], [1.02, 1.15, 48.88], [3.4, 5.3, 48.92], [1.81, 5.3, 47.91], [4.25, 1.15, 47.96], [2.64, 1.15, 46.96], [0.18, 5.3, 46.98], [2.63, 1.14, 44.86], [0.19, 5.3, 44.86], [2.63, 1.15, 42.75], [0.2, 5.3, 42.75], [1.82, 5.31, 41.77], [4.25, 1.15, 41.77], [1.0, 1.15, 40.79], [3.43, 5.31, 40.79], [1.0, 1.15, 38.68], [3.43, 5.31, 38.68], [1.0, 1.15, 36.56], [3.43, 5.3, 36.56], [1.81, 5.3, 35.59], [4.25, 1.15, 35.59], [2.63, 1.15, 34.61], [0.2, 5.3, 34.61], [2.63, 1.14, 32.49], [0.19, 5.3, 32.49], [2.62, 1.15, 30.39], [0.2, 5.3, 30.4], [1.81, 5.3, 29.41], [4.25, 1.14, 29.45], [0.97, 1.13, 28.45], [3.46, 5.3, 28.47], [0.04, 5.32, 26.68]], "relaxed_positions_A": [[0.14, 5.12, 6.96], [4.73, 2.35, 6.96], [1.08, 3.54, 7.76], [3.78, 0.77, 7.76], [2.33, 2.12, 7.74], [2.54, 4.9, 7.74], [4.35, 0.87, 9.55], [0.51, 3.64, 9.55], [2.71, 2.78, 10.88], [2.15, 0.01, 10.88], [3.68, 1.32, 11.29], [1.18, 4.09, 11.29], [4.52, 4.97, 12.09], [0.35, 2.2, 12.09], [2.79, 1.14, 13.18], [2.08, 3.91, 13.18], [3.61, 4.81, 14.0], [1.26, 2.03, 14.0], [4.59, 3.34, 14.38], [0.28, 0.57, 14.38], [1.95, 2.5, 15.72], [2.92, 5.27, 15.72], [0.28, 4.43, 17.06], [4.59, 1.66, 17.06], [1.26, 2.97, 17.44], [3.61, 0.19, 17.44], [2.08, 1.09, 18.26], [2.79, 3.86, 18.26], [0.35, 2.81, 19.36], [4.52, 0.04, 19.36], [1.2, 0.94, 20.13], [3.68, 3.71, 20.14], [2.17, 5.02, 20.57], [2.71, 2.25, 20.57], [4.38, 4.13, 21.93], [0.52, 1.36, 21.93], [2.64, 0.28, 23.67], [2.28, 3.05, 23.67], [3.79, 4.28, 23.67], [1.15, 1.5, 23.66], [4.7, 2.67, 24.51], [0.23, 5.46, 24.5], [2.41, 3.93, 50.65], [0.98, 3.92, 48.89], [3.35, 2.53, 48.93], [1.76, 2.53, 47.92], [4.2, 3.92, 47.97], [2.6, 3.92, 46.97], [0.13, 2.53, 46.99], [2.58, 3.91, 44.87], [0.15, 2.53, 44.87], [2.58, 3.92, 42.75], [0.15, 2.53, 42.75], [1.77, 2.53, 41.78], [4.2, 3.92, 41.78], [0.95, 3.92, 40.8], [3.39, 2.53, 40.8], [0.95, 3.92, 38.69], [3.39, 2.53, 38.69], [0.95, 3.92, 36.57], [3.38, 2.53, 36.57], [1.77, 2.53, 35.59], [4.2, 3.92, 35.59], [2.58, 3.92, 34.62], [0.15, 2.53, 34.62], [2.58, 3.91, 32.5], [0.15, 2.53, 32.5], [2.57, 3.91, 30.39], [0.15, 2.53, 30.4], [1.74, 2.53, 29.38], [4.2, 3.92, 29.43], [0.92, 3.93, 28.42], [3.39, 2.53, 28.45], [4.02, 2.54, 26.5], [2.41, 1.15, 50.65], [0.98, 1.14, 48.89], [3.35, 5.3, 48.93], [1.76, 5.3, 47.92], [4.2, 1.14, 47.97], [2.6, 1.14, 46.97], [0.13, 5.3, 46.99], [2.58, 1.14, 44.87], [0.15, 5.3, 44.87], [2.58, 1.14, 42.75], [0.15, 5.3, 42.75], [1.77, 5.3, 41.78], [4.2, 1.14, 41.78], [0.95, 1.15, 40.8], [3.39, 5.3, 40.8], [0.95, 1.15, 38.69], [3.39, 5.31, 38.69], [0.95, 1.14, 36.57], [3.38, 5.3, 36.57], [1.77, 5.3, 35.59], [4.2, 1.14, 35.59], [2.58, 1.14, 34.62], [0.15, 5.3, 34.62], [2.58, 1.14, 32.5], [0.15, 5.3, 32.5], [2.57, 1.15, 30.39], [0.15, 5.3, 30.4], [1.76, 5.3, 29.39], [4.2, 1.14, 29.43], [0.92, 1.13, 28.42], [3.41, 5.3, 28.44], [-0.01, 5.31, 26.68]], "largest_force_eV_per_A": 0.041}, "notes_on_the_results": {"warnings": ["The slab of Nb₂O₅ carries a field, by which its levels are put 0.25 eV lower at the interface than in its middle. The values are less sure for that.", "Alone, the slab of AgCoO₂ has states deep in its gap, as a face that isn't fully reconstructed does. Its bare levels, the dipole and the work may therefore be far from a real surface's, and so may the line-up where the crystals hardly bond.", "The joined cell has rearranged, moving an atom of Ag in AgCoO₂ by 1.5 Å, and another search could end elsewhere.", "Alone, the slab of AgCoO₂ has rearranged, moving an atom of Ag by 1.5 Å. Its bare levels are that slab's, and the work is measured against it."]}, "run_times": ["structure search with the learned potential PET-MAD and D3 (106 atoms): 151 s on 16 vCPUs (AMD EPYC).", "r²SCAN+rVV10 potentials and edges of a bulk crystal in our DFT code, 2 runs (8 to 14 atoms): 4 to 8 s each on 16 vCPUs (AMD EPYC, Intel Xeon).", "HSE06 band edges of a bulk crystal in our DFT code, 2 runs (8 to 14 atoms): 9 to 19 s each on 16 vCPUs (AMD EPYC, Intel Xeon).", "r²SCAN+rVV10 relaxation of a slab in our DFT code, 3 runs (42 to 106 atoms): 75 to 1,165 s each on 16 vCPUs (Intel Xeon).", "r²SCAN+rVV10 single point of a slab in our DFT code, 3 runs (42 to 106 atoms): 41 to 273 s each on 16 vCPUs (Intel Xeon)."]}